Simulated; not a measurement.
{"formula": "Ca2Pt5Ge3", "space_group": "Ibam", "property": "orbital make-up of the electronic states", "method": {"name": "r²SCAN, with Löwdin's projections of the states", "program": "our DFT code", "known_error": "In our tests on 61 crystals, our DFT code and VASP agreed within 0.05 eV on a centre and 1 point on a share nine times in ten, but another choice of orbitals often changes a share by 10 to 60% of itself, and typically moves a centre by 0.1 eV, or by 0.3 for an early metal's d and 0.7 for a metal's p."}, "notes": ["Our DFT code projects the states on free atoms' orbitals, made orthogonal by Löwdin's method, and our own script averages over energy, so counts and shares are approximate.", "A shell's centre is the mean energy of the middle 80% of its filled states, over all its element's atoms, and its marks are the means around their 10% and 90% points. Its count includes its share of the bonds, so a formally empty shell has one too.", "Energies are from the Fermi level, and states are counted down to −12 eV, or −17 for Ge 4s and Ge 4p. A shell may have gaps between its marks, so its centre is a mean and needn't be a level. Weight in a distant band can pull a mark far out, and the centre too.", "Densities of states are of both spins, and are converged to about 5%, except beside narrow peaks and in dips. Those at the Fermi level are averaged over about 0.1 eV, so beside a steep edge they take in its tail.", "The rest of the states lies in shells that aren't named, such as most elements' outer s, or in no orbital, as between the atoms. Most metals' empty p shells aren't projected on, so their neighbours' counts and shares take in part of that weight.", "The empty d shell of Ca is projected on for the shares, and not for the counts.", "The d shell of Ca is wide enough to take in part of the neighbours' states, so its weight at the Fermi level can be too high.", "These states are calculated without spin–orbit coupling, which would split Pt 5d."], "structure": {"cell": {"a": 9.781, "b": 13.351, "c": 5.751}, "sites": [["Ca", "8j", 0.231, 0.3619, 0], ["Pt", "4a", 0, 0, 0.25], ["Pt", "8g", 0, 0.2148, 0.25], ["Pt", "8j", 0.1063, 0.6281, 0], ["Ge", "4b", 0.5, 0, 0.25], ["Ge", "8j", 0.1492, 0.1094, 0]], "relaxed_in": "r²SCAN", "starting_structure": "a guess, made by putting other elements into another crystal's structure, and relaxing or resizing it with learned potentials"}, "values": {"filled_shells": {"Pt 5d": {"electrons_per_atom": 9.1, "centre_eV": -3.74, "lower_mark_eV": -5.7, "upper_mark_eV": -1.7}, "Ge 4s": {"electrons_per_atom": 1.5, "centre_eV": -9.26, "lower_mark_eV": -11.2, "upper_mark_eV": -2.1}, "Ge 4p": {"electrons_per_atom": 3.0, "centre_eV": -4.14, "lower_mark_eV": -6.7, "upper_mark_eV": -0.6}}, "states_at_the_fermi_level_per_eV_per_atom": 0.52, "mean_states_per_eV_per_atom_in_ranges_from_the_fermi_level": {"−1.5 to 0 eV": 0.43, "−0.3 to 0 eV": 0.48, "0 to 0.3 eV": 0.44, "0 to 1.5 eV": 0.42}, "shares_at_the_fermi_level_percent": {"Pt 5d": 36, "Ge 4p": 32, "Ca 3d": 15, "Ge 4s": 4, "the rest": 14}, "states_at_the_fermi_level_per_eV_per_atom_of_its_element": {"Ca 3d": 0.38, "Pt 5d": 0.37, "Ge 4s": 0.061, "Ge 4p": 0.55}}, "ground_state": {"method": "r²SCAN", "program": "our DFT code", "energy_above_hull_meV_per_atom": 19, "magnetic_order": "none"}, "notes_on_the_results": {"notes": ["Within 1.5 eV of the Fermi level the density of states, per eV and atom and averaged over about 0.1 eV, is highest (0.63) at the lower end of that range. Within 1.5 eV of the Fermi level it is lowest (0.30) at −0.85 eV."]}, "run_times": {"this_property": ["Our DFT code, r²SCAN single point with density of states, 2 runs (20 atoms, 7×7×7 k-mesh, 13×13×13 k-mesh for the density of states): 5.3 to 5.4 min each on 16 vCPUs (Intel Xeon).", "Of these, the runs added for the analysis of the shells (methods run: r²SCAN) used 85 vCPU-minutes.", "Of these, the runs added for the analysis of the Fermi level (methods run: r²SCAN) used 87 vCPU-minutes.", "A calculation may also rest on runs that weren't added for it."]}}